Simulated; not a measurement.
{"series": "Guests on Zn's site in MgZn7Se8 (F-43m)", "what_changes": "the guest", "about": "These values are gathered from the members' own records, and the series may have further members that aren't given here. A pair of members is compared in the methods that have both. The methods disagree on it if two put it in opposite orders, each by more than any stated margin, and it's otherwise too close to tell if one is within that margin. Signs are counted likewise. A percentage is null where the mean size is within the margin. Agreement between methods doesn't show that they're right.", "quantities": [{"quantity": "the donor level, at which it stops being positive, in eV below the conduction-band bottom", "methods_and_checks": ["Each member is one guest atom in a supercell at one k-point, corrected for the cell's size, and usually by a larger cell in r²SCAN, which in narrow gaps has four. With VASP its structures were searched for in PBEsol and relaxed in r²SCAN, with rVV10 where that is named. The hybrids HSE06 and DD-RSH-CAM, in our DFT code, start mainly from those and from each other's, and r²SCAN's levels are set against HSE06's band edges, so the three aren't independent. Spin–orbit coupling is left out. Where an element has several sites, members may be on different ones. A value that isn't settled is left out, and the members' own records have further doubts. On 104 measured levels r²SCAN was 14% of the gap off on average, which passed our mark. It missed on 3d metals on a site and in Ge. On 105 measured levels HSE06 was 13% of the gap off on average, which passed our mark. It missed on 3d metals on a site, on interstitials and in Ge. On 98 measured levels DD-RSH-CAM was 16% of the gap off on average, which passed our mark. It missed on 3d metals on a site, on interstitials, in Ge, on single acceptors, on interstitial hydrogen and on 3d metals. The tests of the method as it's run here weren't blind: the calculation, and our rules for which values count, were refined after results on those cases had been seen, though nothing was fitted to them. In earlier blind tests against measurement, all three passed our mark on hydrogen and missed it on single donors, and r²SCAN passed it on 3d metals and missed it on single acceptors. A level in the gap is never negative, so the tally of signs says nothing here."], "members": [{"member": "Li", "note": "It is (+1/−1) in DD-RSH-CAM. None was found in r²SCAN.", "HSE06": 2.41, "DD-RSH-CAM": 2.81}, {"member": "Be", "note": "None was found in each method."}, {"member": "B", "note": "It is (+1/−1) in DD-RSH-CAM. A hydrogen-like model gives it in r²SCAN and HSE06.", "r²SCAN": 0.02, "HSE06": 0.02, "DD-RSH-CAM": 0.09}, {"member": "C", "r²SCAN": 1.21, "HSE06": 0.93, "DD-RSH-CAM": 1.32}, {"member": "Na", "note": "None is counted, though there may be one, in r²SCAN and HSE06. It isn't settled in DD-RSH-CAM."}, {"member": "Al", "note": "A hydrogen-like model gives it in each method.", "r²SCAN": 0.02, "HSE06": 0.02, "DD-RSH-CAM": 0.02}, {"member": "Si", "note": "It is (+2/0) in HSE06 and DD-RSH-CAM. It isn't settled in r²SCAN.", "HSE06": 0.7, "DD-RSH-CAM": 1.03}, {"member": "P", "r²SCAN": 0.9, "HSE06": 0.82, "DD-RSH-CAM": 1.18}, {"member": "K", "note": "A spread carrier makes it less sure in HSE06. None is counted, though there may be one, in r²SCAN.", "HSE06": 2.26, "DD-RSH-CAM": 2.68}, {"member": "Ca", "note": "It is (+2/0) in DD-RSH-CAM. None was found in r²SCAN and HSE06.", "DD-RSH-CAM": 3.11}, {"member": "Sc", "note": "A hydrogen-like model gives it in HSE06. It rests on a trapped carrier's orbital in r²SCAN.", "r²SCAN": 0.19, "HSE06": 0.02, "DD-RSH-CAM": 0.26}, {"member": "Ti", "r²SCAN": 0.97, "HSE06": 1.08, "DD-RSH-CAM": 1.59}, {"member": "Cr", "r²SCAN": 1.65, "HSE06": 2.02, "DD-RSH-CAM": 2.82}, {"member": "Mn", "note": "None was found in HSE06 and DD-RSH-CAM. None is counted, though there may be one, in r²SCAN."}, {"member": "Fe", "r²SCAN": 1.67, "HSE06": 2.15, "DD-RSH-CAM": 2.55}, {"member": "Co", "note": "None was found in each method."}, {"member": "Ni", "note": "None was found in HSE06 and DD-RSH-CAM.", "r²SCAN": 2.16}, {"member": "Cu", "note": "None is counted, though there may be one, in each method."}, {"member": "Ga", "note": "It is (+1/−1) in DD-RSH-CAM. A hydrogen-like model gives it in HSE06. It isn't settled in r²SCAN.", "HSE06": 0.02, "DD-RSH-CAM": 0.16}, {"member": "Ge", "r²SCAN": 1.21, "HSE06": 1.16, "DD-RSH-CAM": 1.42}, {"member": "As", "r²SCAN": 0.75, "HSE06": 0.71, "DD-RSH-CAM": 1.08}, {"member": "Sr", "note": "It is (+2/0) in DD-RSH-CAM. None was found in r²SCAN and HSE06.", "DD-RSH-CAM": 3.02}, {"member": "Y", "note": "A hydrogen-like model gives it in each method.", "r²SCAN": 0.02, "HSE06": 0.02, "DD-RSH-CAM": 0.02}, {"member": "Zr", "r²SCAN": 0.29, "HSE06": 0.23, "DD-RSH-CAM": 0.6}, {"member": "Nb", "r²SCAN": 0.18, "HSE06": 0.2, "DD-RSH-CAM": 0.57}, {"member": "Mo", "r²SCAN": 0.84, "HSE06": 0.97, "DD-RSH-CAM": 1.42}, {"member": "Ru", "r²SCAN": 1.43, "HSE06": 1.69, "DD-RSH-CAM": 2.55}, {"member": "Rh", "r²SCAN": 1.94, "HSE06": 2.21, "DD-RSH-CAM": 2.92}, {"member": "Pd", "r²SCAN": 1.9, "HSE06": 2.11, "DD-RSH-CAM": 2.66}, {"member": "Ag", "note": "None is counted, though there may be one, in each method."}, {"member": "Cd", "note": "None was found in each method."}, {"member": "In", "note": "A hydrogen-like model gives it in HSE06. It isn't settled in r²SCAN.", "HSE06": 0.02, "DD-RSH-CAM": 0.12}, {"member": "Sn", "r²SCAN": 0.98, "HSE06": 0.94, "DD-RSH-CAM": 1.25}, {"member": "Sb", "r²SCAN": 0.55, "HSE06": 0.53, "DD-RSH-CAM": 0.9}, {"member": "Ba", "note": "It rests on a trapped carrier's orbital in r²SCAN. It isn't settled in HSE06.", "r²SCAN": 2.21, "DD-RSH-CAM": 2.8}, {"member": "La", "note": "A hydrogen-like model gives it in each method.", "r²SCAN": 0.02, "HSE06": 0.02, "DD-RSH-CAM": 0.02}, {"member": "Gd", "note": "A hydrogen-like model gives it in each method. Its 4f electrons are held in the core.", "r²SCAN": 0.02, "HSE06": 0.02, "DD-RSH-CAM": 0.02}, {"member": "Er", "note": "A hydrogen-like model gives it in each method. Its 4f electrons are held in the core.", "r²SCAN": 0.02, "HSE06": 0.02, "DD-RSH-CAM": 0.02}, {"member": "Hf", "note": "It isn't settled in r²SCAN and HSE06.", "DD-RSH-CAM": 0.12}, {"member": "Ta", "note": "It isn't settled in r²SCAN and HSE06.", "DD-RSH-CAM": 0.29}, {"member": "W", "r²SCAN": 0.51, "HSE06": 0.59, "DD-RSH-CAM": 1.0}, {"member": "Re", "r²SCAN": 0.82, "HSE06": 1.02, "DD-RSH-CAM": 1.75}, {"member": "Ir", "r²SCAN": 1.66, "HSE06": 1.81, "DD-RSH-CAM": 2.39}, {"member": "Pt", "r²SCAN": 1.7, "HSE06": 1.84, "DD-RSH-CAM": 2.31}, {"member": "Au", "note": "None is counted, though there may be one, in r²SCAN.", "HSE06": 2.35, "DD-RSH-CAM": 2.84}, {"member": "Pb", "r²SCAN": 1.51, "HSE06": 1.49, "DD-RSH-CAM": 1.8}, {"member": "Bi", "note": "It rests on a trapped carrier's orbital in r²SCAN.", "r²SCAN": 0.52, "HSE06": 0.37, "DD-RSH-CAM": 0.75}], "agreement": {"margin": 0.05, "all methods": {"on_each_member's_sign": {"agree": 26, "disagree": 0, "too_close_to_tell": 9}, "on_each_pair's_order": {"agree": 507, "disagree": 19, "too_close_to_tell": 63}}, "HSE06 against DD-RSH-CAM": {"on_each_member's_sign": {"agree": 25, "disagree": 0, "too_close_to_tell": 9}, "on_each_pair's_order": {"agree": 498, "disagree": 10, "too_close_to_tell": 53}, "mean_difference": -0.357, "mean_absolute_difference_as_percent_of_the_mean_size": 27.0, "mean_absolute_difference_in_changes_between_members_as_percent_of_their_mean_size": 21.8}, "r²SCAN against DD-RSH-CAM": {"on_each_member's_sign": {"agree": 23, "disagree": 0, "too_close_to_tell": 6}, "on_each_pair's_order": {"agree": 357, "disagree": 15, "too_close_to_tell": 34}, "mean_difference": -0.427, "mean_absolute_difference_as_percent_of_the_mean_size": 32.5, "mean_absolute_difference_in_changes_between_members_as_percent_of_their_mean_size": 35.6}}}, {"quantity": "the acceptor level, at which it turns negative, in eV above the valence-band top", "methods_and_checks": ["Each member is one guest atom in a supercell at one k-point, corrected for the cell's size, and usually by a larger cell in r²SCAN, which in narrow gaps has four. With VASP its structures were searched for in PBEsol and relaxed in r²SCAN, with rVV10 where that is named. The hybrids HSE06 and DD-RSH-CAM, in our DFT code, start mainly from those and from each other's, and r²SCAN's levels are set against HSE06's band edges, so the three aren't independent. Spin–orbit coupling is left out. Where an element has several sites, members may be on different ones. A value that isn't settled is left out, and the members' own records have further doubts. On 104 measured levels r²SCAN was 14% of the gap off on average, which passed our mark. It missed on 3d metals on a site and in Ge. On 105 measured levels HSE06 was 13% of the gap off on average, which passed our mark. It missed on 3d metals on a site, on interstitials and in Ge. On 98 measured levels DD-RSH-CAM was 16% of the gap off on average, which passed our mark. It missed on 3d metals on a site, on interstitials, in Ge, on single acceptors, on interstitial hydrogen and on 3d metals. The tests of the method as it's run here weren't blind: the calculation, and our rules for which values count, were refined after results on those cases had been seen, though nothing was fitted to them. In earlier blind tests against measurement, all three passed our mark on hydrogen and missed it on single donors, and r²SCAN passed it on 3d metals and missed it on single acceptors. A level in the gap is never negative, so the tally of signs says nothing here."], "members": [{"member": "Li", "note": "It is (+1/−1) in DD-RSH-CAM. A hydrogen-like model gives it in r²SCAN and HSE06.", "r²SCAN": 0.13, "HSE06": 0.13, "DD-RSH-CAM": 0.39}, {"member": "Be", "note": "None was found in each method."}, {"member": "B", "note": "It is (+1/−1) in DD-RSH-CAM. None was found in r²SCAN and HSE06.", "DD-RSH-CAM": 3.11}, {"member": "C", "r²SCAN": 1.84, "HSE06": 1.85, "DD-RSH-CAM": 2.33}, {"member": "Na", "note": "It rests on a trapped carrier's orbital in r²SCAN. It isn't settled in HSE06 and DD-RSH-CAM.", "r²SCAN": 0.39}, {"member": "Al", "note": "None was found in each method."}, {"member": "Si", "note": "None is counted, though there may be one, in HSE06 and DD-RSH-CAM. It isn't settled in r²SCAN."}, {"member": "P", "r²SCAN": 2.03, "HSE06": 2.04, "DD-RSH-CAM": 2.49}, {"member": "K", "note": "It rests on a trapped carrier's orbital in r²SCAN. A spread carrier makes it less sure in HSE06.", "r²SCAN": 0.78, "HSE06": 0.51, "DD-RSH-CAM": 0.84}, {"member": "Ca", "note": "None was found in r²SCAN and HSE06. None is counted, though there may be one, in DD-RSH-CAM."}, {"member": "Sc", "note": "None is counted, though there may be one, in each method."}, {"member": "Ti", "note": "None is counted, though there may be one, in each method."}, {"member": "Cr", "r²SCAN": 2.09, "HSE06": 2.22, "DD-RSH-CAM": 2.91}, {"member": "Mn", "note": "None was found in HSE06 and DD-RSH-CAM. None is counted, though there may be one, in r²SCAN."}, {"member": "Fe", "note": "None was found in each method."}, {"member": "Co", "note": "None was found in HSE06 and DD-RSH-CAM.", "r²SCAN": 2.3}, {"member": "Ni", "note": "None was found in DD-RSH-CAM.", "r²SCAN": 1.9, "HSE06": 1.89}, {"member": "Cu", "note": "It rests on a trapped carrier's orbital in r²SCAN.", "r²SCAN": 1.22, "HSE06": 0.8, "DD-RSH-CAM": 1.84}, {"member": "Ga", "note": "It is (+1/−1) in DD-RSH-CAM. None is counted, though there may be one, in r²SCAN and HSE06.", "DD-RSH-CAM": 3.04}, {"member": "Ge", "note": "None is counted, though there may be one, in each method."}, {"member": "As", "r²SCAN": 2.14, "HSE06": 2.19, "DD-RSH-CAM": 2.62}, {"member": "Sr", "note": "None was found in r²SCAN and HSE06. None is counted, though there may be one, in DD-RSH-CAM."}, {"member": "Y", "note": "None was found in each method."}, {"member": "Zr", "note": "None is counted, though there may be one, in each method."}, {"member": "Nb", "note": "None was found in each method."}, {"member": "Mo", "r²SCAN": 2.43, "HSE06": 2.44, "DD-RSH-CAM": 2.79}, {"member": "Ru", "r²SCAN": 1.86, "HSE06": 1.88, "DD-RSH-CAM": 2.35}, {"member": "Rh", "r²SCAN": 2.06, "HSE06": 2.03, "DD-RSH-CAM": 2.42}, {"member": "Pd", "r²SCAN": 1.47, "HSE06": 1.31, "DD-RSH-CAM": 1.58}, {"member": "Ag", "note": "It rests on a trapped carrier's orbital in r²SCAN.", "r²SCAN": 0.81, "HSE06": 0.57, "DD-RSH-CAM": 0.79}, {"member": "Cd", "note": "None was found in each method."}, {"member": "In", "note": "None is counted, though there may be one, in r²SCAN and HSE06.", "DD-RSH-CAM": 3.1}, {"member": "Sn", "note": "None is counted, though there may be one, in each method."}, {"member": "Sb", "r²SCAN": 2.41, "HSE06": 2.44, "DD-RSH-CAM": 2.86}, {"member": "Ba", "note": "None was found in r²SCAN and DD-RSH-CAM. It isn't settled in HSE06."}, {"member": "La", "note": "None was found in each method."}, {"member": "Ce", "note": "None is counted, though there may be one, in each method."}, {"member": "Gd", "note": "None was found in each method. Its 4f electrons are held in the core."}, {"member": "Er", "note": "None was found in each method. Its 4f electrons are held in the core."}, {"member": "Hf", "note": "None was found in DD-RSH-CAM. None is counted, though there may be one, in r²SCAN and HSE06."}, {"member": "Ta", "note": "None was found in DD-RSH-CAM. None is counted, though there may be one, in r²SCAN and HSE06."}, {"member": "W", "note": "None was found in r²SCAN and HSE06.", "DD-RSH-CAM": 3.07}, {"member": "Re", "note": "None was found in each method."}, {"member": "Ir", "r²SCAN": 2.26, "HSE06": 2.31, "DD-RSH-CAM": 2.72}, {"member": "Pt", "r²SCAN": 1.72, "HSE06": 1.63, "DD-RSH-CAM": 1.97}, {"member": "Au", "note": "It rests on a trapped carrier's orbital in r²SCAN.", "r²SCAN": 1.09, "HSE06": 0.87, "DD-RSH-CAM": 1.11}, {"member": "Pb", "note": "None is counted, though there may be one, in each method."}, {"member": "Bi", "note": "None is counted, though there may be one, in r²SCAN and HSE06.", "DD-RSH-CAM": 3.05}], "agreement": {"margin": 0.05, "all methods": {"on_each_member's_sign": {"agree": 17, "disagree": 0}, "on_each_pair's_order": {"agree": 123, "disagree": 4, "too_close_to_tell": 9}}, "r²SCAN against DD-RSH-CAM": {"on_each_member's_sign": {"agree": 16, "disagree": 0}, "on_each_pair's_order": {"agree": 110, "disagree": 3, "too_close_to_tell": 7}, "mean_difference": -0.354, "mean_absolute_difference_as_percent_of_the_mean_size": 17.8, "mean_absolute_difference_in_changes_between_members_as_percent_of_their_mean_size": 28.0}, "HSE06 against DD-RSH-CAM": {"on_each_member's_sign": {"agree": 16, "disagree": 0}, "on_each_pair's_order": {"agree": 110, "disagree": 4, "too_close_to_tell": 6}, "mean_difference": -0.424, "mean_absolute_difference_as_percent_of_the_mean_size": 21.2, "mean_absolute_difference_in_changes_between_members_as_percent_of_their_mean_size": 21.2}}}, {"quantity": "formation energy from the elements at 0 K, with the Fermi level in mid-gap, in eV", "methods_and_checks": ["The guest comes from its element at 0 K, and any atom that it replaces returns to its own, so no compound limits their chemical potentials. The Fermi level is in the middle of HSE06's gap, and each method has its own lowest charge there. The elements have r²SCAN's structures and magnetic orders in each method, but for weak moments and moves worth under 0.05 eV, and any change that r²SCAN found in a larger supercell is added in each. Unless it's noted otherwise, the r²SCAN and rev-vdW-DF2 values are VASP's, shifted by our DFT code's difference from it on single points in r²SCAN. The HSE06 value comes from the same code and supercells as its levels, with no dispersion forces. The rev-vdW-DF2 value comes from single points in VASP on r²SCAN's structures and spins, at each charge within 0.5 eV of the lowest in r²SCAN. HSE06's and rev-vdW-DF2's formation energies haven't been checked against measurements."], "members": [{"member": "Li", "r²SCAN": -0.42, "HSE06": -0.23, "rev-vdW-DF2": -0.43}, {"member": "Be", "r²SCAN": 0.05, "HSE06": 0.06, "rev-vdW-DF2": -0.13}, {"member": "B", "r²SCAN": 2.63, "HSE06": 2.54, "rev-vdW-DF2": 2.23}, {"member": "C", "note": "The charge in mid-gap is +1 in r²SCAN, +1 in HSE06, 0 in rev-vdW-DF2.", "r²SCAN": 6.71, "HSE06": 6.76, "rev-vdW-DF2": 6.09}, {"member": "Na", "r²SCAN": 0.32, "HSE06": 0.62, "rev-vdW-DF2": 0.5}, {"member": "Al", "r²SCAN": -0.42, "HSE06": -0.39, "rev-vdW-DF2": -0.43}, {"member": "Si", "HSE06": 2.1}, {"member": "P", "r²SCAN": 3.58, "HSE06": 3.73, "rev-vdW-DF2": 3.05}, {"member": "K", "r²SCAN": 1.16, "HSE06": 1.53, "rev-vdW-DF2": 1.29}, {"member": "Ca", "r²SCAN": -1.77, "HSE06": -1.48, "rev-vdW-DF2": -1.55}, {"member": "Sc", "note": "HSE06's value rests on elemental Sc, and a hybrid is poorly suited to a metal with partly filled d bands.", "r²SCAN": -1.84, "HSE06": -1.75, "rev-vdW-DF2": -1.58}, {"member": "Ti", "note": "HSE06's value rests on elemental Ti, and a hybrid is poorly suited to a metal with partly filled d bands.", "r²SCAN": -0.18, "HSE06": -0.37, "rev-vdW-DF2": 0.15}, {"member": "Cr", "note": "HSE06's value rests on elemental Cr, and a hybrid is poorly suited to a magnetic metal.", "r²SCAN": 1.09, "HSE06": 0.7, "rev-vdW-DF2": 1.68}, {"member": "Mn", "note": "HSE06's value rests on elemental Mn, and a hybrid is poorly suited to a magnetic metal.", "r²SCAN": -0.24, "HSE06": -0.81, "rev-vdW-DF2": 0.61}, {"member": "Fe", "note": "HSE06's value rests on elemental Fe, and a hybrid is poorly suited to a magnetic metal.", "r²SCAN": 1.18, "HSE06": 0.39, "rev-vdW-DF2": 1.58}, {"member": "Co", "note": "HSE06's value rests on elemental Co, and a hybrid is poorly suited to a magnetic metal.", "r²SCAN": 1.12, "HSE06": 0.2, "rev-vdW-DF2": 1.67}, {"member": "Ni", "note": "HSE06's value rests on elemental Ni, and a hybrid is poorly suited to a magnetic metal.", "r²SCAN": 1.5, "HSE06": 0.86, "rev-vdW-DF2": 1.85}, {"member": "Cu", "r²SCAN": 1.59, "HSE06": 1.43, "rev-vdW-DF2": 1.44}, {"member": "Ga", "r²SCAN": 0.36, "HSE06": 0.35, "rev-vdW-DF2": 0.33}, {"member": "Ge", "note": "The charge in mid-gap is +1 in r²SCAN, +1 in HSE06, 0 in rev-vdW-DF2.", "r²SCAN": 2.31, "HSE06": 2.4, "rev-vdW-DF2": 1.88}, {"member": "As", "r²SCAN": 2.9, "HSE06": 3.07, "rev-vdW-DF2": 2.4}, {"member": "Sr", "r²SCAN": -1.42, "HSE06": -1.13, "rev-vdW-DF2": -1.17}, {"member": "Y", "note": "HSE06's value rests on elemental Y, and a hybrid is poorly suited to a metal with partly filled d bands.", "r²SCAN": -2.05, "HSE06": -1.91, "rev-vdW-DF2": -1.69}, {"member": "Zr", "note": "HSE06's value rests on elemental Zr, and a hybrid is poorly suited to a metal with partly filled d bands.", "r²SCAN": -0.16, "HSE06": 0.06, "rev-vdW-DF2": 0.1}, {"member": "Nb", "note": "HSE06's value rests on elemental Nb, and a hybrid is poorly suited to a metal with partly filled d bands.", "r²SCAN": 1.41, "HSE06": 1.42, "rev-vdW-DF2": 1.94}, {"member": "Mo", "note": "HSE06's value rests on elemental Mo, and a hybrid is poorly suited to a metal with partly filled d bands.", "r²SCAN": 2.99, "HSE06": 3.0, "rev-vdW-DF2": 3.44}, {"member": "Ru", "note": "The charge in mid-gap is 0 in r²SCAN, 0 in HSE06, +1 in rev-vdW-DF2. HSE06's value rests on elemental Ru, and a hybrid is poorly suited to a metal with partly filled d bands.", "r²SCAN": 3.31, "HSE06": 2.83, "rev-vdW-DF2": 3.58}, {"member": "Rh", "note": "HSE06's value rests on elemental Rh, and a hybrid is poorly suited to a metal with partly filled d bands.", "r²SCAN": 2.42, "HSE06": 1.99, "rev-vdW-DF2": 2.75}, {"member": "Pd", "note": "HSE06's value rests on elemental Pd, and a hybrid is poorly suited to a metal with partly filled d bands.", "r²SCAN": 2.52, "HSE06": 2.35, "rev-vdW-DF2": 2.5}, {"member": "Ag", "r²SCAN": 1.78, "HSE06": 1.81, "rev-vdW-DF2": 1.78}, {"member": "Cd", "r²SCAN": 0.24, "HSE06": 0.37, "rev-vdW-DF2": 0.37}, {"member": "In", "r²SCAN": 0.34, "HSE06": 0.5, "rev-vdW-DF2": 0.53}, {"member": "Sn", "r²SCAN": 1.95, "HSE06": 2.13, "rev-vdW-DF2": 1.72}, {"member": "Sb", "r²SCAN": 2.65, "HSE06": 2.86, "rev-vdW-DF2": 2.35}, {"member": "Ba", "r²SCAN": -0.95, "HSE06": -0.65, "rev-vdW-DF2": -0.73}, {"member": "La", "note": "HSE06's value rests on elemental La, and a hybrid is poorly suited to a metal with partly filled d bands.", "r²SCAN": -1.88, "HSE06": -1.69, "rev-vdW-DF2": -1.49}, {"member": "Ce", "r²SCAN": -1.71, "rev-vdW-DF2": -0.88}, {"member": "Gd", "note": "The 4f electrons of Gd are held in the core, in the metal too, which may move all these values alike by some tenths of an eV. Its 4f electrons are held in the core.", "r²SCAN": -1.97, "HSE06": -1.8, "rev-vdW-DF2": -1.54}, {"member": "Er", "note": "The 4f electrons of Er are held in the core, in the metal too, which may move all these values alike by some tenths of an eV. Its 4f electrons are held in the core.", "r²SCAN": -1.99, "HSE06": -1.82, "rev-vdW-DF2": -1.58}, {"member": "Hf", "note": "HSE06's value rests on elemental Hf, and a hybrid is poorly suited to a metal with partly filled d bands.", "r²SCAN": -0.06, "HSE06": 0.11, "rev-vdW-DF2": 0.18}, {"member": "Ta", "r²SCAN": 2.14, "rev-vdW-DF2": 2.57}, {"member": "W", "note": "HSE06's value rests on elemental W, and a hybrid is poorly suited to a metal with partly filled d bands.", "r²SCAN": 4.03, "HSE06": 4.23, "rev-vdW-DF2": 4.18}, {"member": "Re", "note": "HSE06's value rests on elemental Re, and a hybrid is poorly suited to a metal with partly filled d bands.", "r²SCAN": 4.33, "HSE06": 4.28, "rev-vdW-DF2": 4.42}, {"member": "Ir", "note": "HSE06's value rests on elemental Ir, and a hybrid is poorly suited to a metal with partly filled d bands.", "r²SCAN": 3.55, "HSE06": 3.33, "rev-vdW-DF2": 3.8}, {"member": "Pt", "note": "HSE06's value rests on elemental Pt, and a hybrid is poorly suited to a metal with partly filled d bands.", "r²SCAN": 2.96, "HSE06": 2.83, "rev-vdW-DF2": 2.96}, {"member": "Au", "r²SCAN": 2.41, "HSE06": 2.41, "rev-vdW-DF2": 2.34}, {"member": "Pb", "r²SCAN": 1.65, "HSE06": 1.97, "rev-vdW-DF2": 1.7}, {"member": "Bi", "r²SCAN": 2.11, "HSE06": 2.35, "rev-vdW-DF2": 1.94}], "agreement": {"margin": 0.1, "all methods": {"on_each_member's_sign": {"agree": 42, "disagree": 2, "too_close_to_tell": 3}, "on_each_pair's_order": {"agree": 953, "disagree": 59, "too_close_to_tell": 69}}, "rev-vdW-DF2 against r²SCAN": {"on_each_member's_sign": {"agree": 42, "disagree": 2, "too_close_to_tell": 3}, "on_each_pair's_order": {"agree": 985, "disagree": 31, "too_close_to_tell": 65}, "mean_difference": 0.138, "mean_absolute_difference_as_percent_of_the_mean_size": 15.9, "mean_absolute_difference_in_changes_between_members_as_percent_of_their_mean_size": 16.6}, "HSE06 against r²SCAN": {"on_each_member's_sign": {"agree": 42, "disagree": 0, "too_close_to_tell": 3}, "on_each_pair's_order": {"agree": 917, "disagree": 18, "too_close_to_tell": 55}, "mean_difference": -0.008, "mean_absolute_difference_as_percent_of_the_mean_size": 12.3, "mean_absolute_difference_in_changes_between_members_as_percent_of_their_mean_size": 14.2}}}, {"quantity": "its charge with the Fermi level in mid-gap", "methods_and_checks": ["Each member is one guest atom in a supercell at one k-point, corrected for the cell's size, and usually by a larger cell in r²SCAN, which in narrow gaps has four. With VASP its structures were searched for in PBEsol and relaxed in r²SCAN, with rVV10 where that is named. The hybrids HSE06 and DD-RSH-CAM, in our DFT code, start mainly from those and from each other's, and r²SCAN's levels are set against HSE06's band edges, so the three aren't independent. Spin–orbit coupling is left out. Where an element has several sites, members may be on different ones. A value that isn't settled is left out, and the members' own records have further doubts. On 104 measured levels r²SCAN was 14% of the gap off on average, which passed our mark. It missed on 3d metals on a site and in Ge. On 105 measured levels HSE06 was 13% of the gap off on average, which passed our mark. It missed on 3d metals on a site, on interstitials and in Ge. On 98 measured levels DD-RSH-CAM was 16% of the gap off on average, which passed our mark. It missed on 3d metals on a site, on interstitials, in Ge, on single acceptors, on interstitial hydrogen and on 3d metals. The tests of the method as it's run here weren't blind: the calculation, and our rules for which values count, were refined after results on those cases had been seen, though nothing was fitted to them. In earlier blind tests against measurement, all three passed our mark on hydrogen and missed it on single donors, and r²SCAN passed it on 3d metals and missed it on single acceptors. In the tallies, a charge of 0 or two equal charges count as too close to tell."], "members": [{"member": "Li", "r²SCAN": -1.0, "HSE06": -1.0, "DD-RSH-CAM": -1.0}, {"member": "Be", "r²SCAN": 0.0, "HSE06": 0.0, "DD-RSH-CAM": 0.0}, {"member": "B", "r²SCAN": 1.0, "HSE06": 1.0, "DD-RSH-CAM": 1.0}, {"member": "C", "r²SCAN": 1.0, "HSE06": 1.0, "DD-RSH-CAM": 1.0}, {"member": "Na", "r²SCAN": -1.0, "HSE06": -1.0}, {"member": "Al", "r²SCAN": 1.0, "HSE06": 1.0, "DD-RSH-CAM": 1.0}, {"member": "Si", "HSE06": 2.0, "DD-RSH-CAM": 2.0}, {"member": "P", "r²SCAN": 1.0, "HSE06": 1.0, "DD-RSH-CAM": 1.0}, {"member": "K", "r²SCAN": -1.0, "HSE06": -1.0, "DD-RSH-CAM": -1.0}, {"member": "Ca", "r²SCAN": 0.0, "HSE06": 0.0, "DD-RSH-CAM": 0.0}, {"member": "Sc", "r²SCAN": 1.0, "HSE06": 1.0, "DD-RSH-CAM": 1.0}, {"member": "Ti", "r²SCAN": 1.0, "HSE06": 1.0, "DD-RSH-CAM": 1.0}, {"member": "Cr", "r²SCAN": 0.0, "HSE06": 0.0, "DD-RSH-CAM": 0.0}, {"member": "Mn", "r²SCAN": 0.0, "HSE06": 0.0, "DD-RSH-CAM": 0.0}, {"member": "Fe", "r²SCAN": 0.0, "HSE06": 0.0, "DD-RSH-CAM": 0.0}, {"member": "Co", "r²SCAN": 0.0, "HSE06": 0.0, "DD-RSH-CAM": 0.0}, {"member": "Ni", "r²SCAN": 0.0, "HSE06": 0.0, "DD-RSH-CAM": 0.0}, {"member": "Cu", "r²SCAN": -1.0, "HSE06": -1.0, "DD-RSH-CAM": 0.0}, {"member": "Ga", "r²SCAN": 1.0, "HSE06": 1.0, "DD-RSH-CAM": 1.0}, {"member": "Ge", "r²SCAN": 1.0, "HSE06": 1.0, "DD-RSH-CAM": 1.0}, {"member": "As", "r²SCAN": 1.0, "HSE06": 1.0, "DD-RSH-CAM": 1.0}, {"member": "Sr", "r²SCAN": 0.0, "HSE06": 0.0, "DD-RSH-CAM": 0.0}, {"member": "Y", "r²SCAN": 1.0, "HSE06": 1.0, "DD-RSH-CAM": 1.0}, {"member": "Zr", "r²SCAN": 2.0, "HSE06": 2.0, "DD-RSH-CAM": 2.0}, {"member": "Nb", "r²SCAN": 1.0, "HSE06": 1.0, "DD-RSH-CAM": 1.0}, {"member": "Mo", "r²SCAN": 1.0, "HSE06": 1.0, "DD-RSH-CAM": 1.0}, {"member": "Ru", "r²SCAN": 0.0, "HSE06": 0.0, "DD-RSH-CAM": 0.0}, {"member": "Rh", "r²SCAN": 0.0, "HSE06": 0.0, "DD-RSH-CAM": 0.0}, {"member": "Pd", "r²SCAN": 0.0, "HSE06": 0.0, "DD-RSH-CAM": -1.0}, {"member": "Ag", "r²SCAN": -1.0, "HSE06": -1.0, "DD-RSH-CAM": -1.0}, {"member": "Cd", "r²SCAN": 0.0, "HSE06": 0.0, "DD-RSH-CAM": 0.0}, {"member": "In", "r²SCAN": 1.0, "HSE06": 1.0, "DD-RSH-CAM": 1.0}, {"member": "Sn", "r²SCAN": 1.0, "HSE06": 1.0, "DD-RSH-CAM": 2.0}, {"member": "Sb", "r²SCAN": 1.0, "HSE06": 1.0, "DD-RSH-CAM": 1.0}, {"member": "Ba", "r²SCAN": 0.0, "HSE06": 0.0, "DD-RSH-CAM": 0.0}, {"member": "La", "r²SCAN": 1.0, "HSE06": 1.0, "DD-RSH-CAM": 1.0}, {"member": "Ce", "r²SCAN": 1.0}, {"member": "Gd", "note": "Its 4f electrons are held in the core.", "r²SCAN": 1.0, "HSE06": 1.0, "DD-RSH-CAM": 1.0}, {"member": "Er", "note": "Its 4f electrons are held in the core.", "r²SCAN": 1.0, "HSE06": 1.0, "DD-RSH-CAM": 1.0}, {"member": "Hf", "r²SCAN": 2.0, "HSE06": 2.0, "DD-RSH-CAM": 2.0}, {"member": "Ta", "r²SCAN": 1.0, "DD-RSH-CAM": 1.0}, {"member": "W", "r²SCAN": 2.0, "HSE06": 2.0, "DD-RSH-CAM": 1.0}, {"member": "Re", "r²SCAN": 1.0, "HSE06": 1.0, "DD-RSH-CAM": 0.0}, {"member": "Ir", "r²SCAN": 0.0, "HSE06": 0.0, "DD-RSH-CAM": 0.0}, {"member": "Pt", "r²SCAN": 0.0, "HSE06": 0.0, "DD-RSH-CAM": 0.0}, {"member": "Au", "r²SCAN": -1.0, "HSE06": -1.0, "DD-RSH-CAM": -1.0}, {"member": "Pb", "r²SCAN": 0.0, "HSE06": 0.0, "DD-RSH-CAM": 0.0}, {"member": "Bi", "r²SCAN": 1.0, "HSE06": 1.0, "DD-RSH-CAM": 1.0}], "agreement": {"all methods": {"on_each_member's_sign": {"agree": 29, "disagree": 0, "too_close_to_tell": 18}, "on_each_pair's_order": {"agree": 668, "disagree": 2, "too_close_to_tell": 408}}, "HSE06 against r²SCAN": {"on_each_member's_sign": {"agree": 29, "disagree": 0, "too_close_to_tell": 16}, "on_each_pair's_order": {"agree": 662, "disagree": 0, "too_close_to_tell": 328}, "mean_difference": 0.0, "mean_absolute_difference_as_percent_of_the_mean_size": 0.0, "mean_absolute_difference_in_changes_between_members_as_percent_of_their_mean_size": 0.0}, "DD-RSH-CAM against r²SCAN": {"on_each_member's_sign": {"agree": 27, "disagree": 0, "too_close_to_tell": 18}, "on_each_pair's_order": {"agree": 589, "disagree": 2, "too_close_to_tell": 399}, "mean_difference": -0.0222, "mean_absolute_difference_as_percent_of_the_mean_size": 15.6, "mean_absolute_difference_in_changes_between_members_as_percent_of_their_mean_size": 25.5}}}, {"quantity": "the distance from the guest to its nearest atom at that charge, in Å", "methods_and_checks": ["It is VASP's, in the first supercell, after a search in PBEsol, and wasn't checked against measurement. Each functional relaxes from the last one's structure, and stops once it's predicted to gain under 8 meV more (16 in r²SCAN, after its first step), so distances may be a few hundredths of an Å off its own minimum, or still the last one's."], "members": [{"member": "Li", "r²SCAN": 2.5}, {"member": "Be", "r²SCAN": 2.27}, {"member": "B", "r²SCAN": 2.12}, {"member": "C", "r²SCAN": 1.97}, {"member": "Na", "r²SCAN": 2.67}, {"member": "Al", "r²SCAN": 2.4}, {"member": "P", "r²SCAN": 2.46}, {"member": "K", "r²SCAN": 2.9}, {"member": "Ca", "r²SCAN": 2.75}, {"member": "Sc", "r²SCAN": 2.57}, {"member": "Ti", "r²SCAN": 2.51}, {"member": "Cr", "r²SCAN": 2.51}, {"member": "Mn", "r²SCAN": 2.55}, {"member": "Fe", "r²SCAN": 2.46}, {"member": "Co", "r²SCAN": 2.44}, {"member": "Ni", "r²SCAN": 2.41}, {"member": "Cu", "r²SCAN": 2.4}, {"member": "Ga", "r²SCAN": 2.42}, {"member": "Ge", "r²SCAN": 2.56}, {"member": "As", "r²SCAN": 2.57}, {"member": "Sr", "r²SCAN": 2.86}, {"member": "Y", "r²SCAN": 2.7}, {"member": "Zr", "r²SCAN": 2.56}, {"member": "Nb", "r²SCAN": 2.57}, {"member": "Mo", "r²SCAN": 2.51}, {"member": "Ru", "r²SCAN": 2.54}, {"member": "Rh", "r²SCAN": 2.53}, {"member": "Pd", "r²SCAN": 2.53}, {"member": "Ag", "r²SCAN": 2.6}, {"member": "Cd", "r²SCAN": 2.61}, {"member": "In", "r²SCAN": 2.57}, {"member": "Sn", "r²SCAN": 2.7}, {"member": "Sb", "r²SCAN": 2.72}, {"member": "Ba", "r²SCAN": 2.96}, {"member": "La", "r²SCAN": 2.82}, {"member": "Ce", "r²SCAN": 2.81}, {"member": "Gd", "note": "Its 4f electrons are held in the core.", "r²SCAN": 2.72}, {"member": "Er", "note": "Its 4f electrons are held in the core.", "r²SCAN": 2.68}, {"member": "Hf", "r²SCAN": 2.52}, {"member": "Ta", "r²SCAN": 2.55}, {"member": "W", "r²SCAN": 2.45}, {"member": "Re", "r²SCAN": 2.43}, {"member": "Ir", "r²SCAN": 2.51}, {"member": "Pt", "r²SCAN": 2.52}, {"member": "Au", "r²SCAN": 2.55}, {"member": "Pb", "r²SCAN": 2.85}, {"member": "Bi", "r²SCAN": 2.79}]}]}